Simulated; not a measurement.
{"material": "P-6m2 MoP(10-11) on R-3m RbPrSe₂(10-14)", "family": "metals on semiconductors and insulators", "design": {"substrate": "RbPrSe2", "film": "MoP", "fit": 1}, "method": "One abrupt interface between two stoichiometric slabs in vacuum, at 0 K, with the film strained to the substrate. Indices are on the axes of each space group's standard setting. Each crystal was relaxed beforehand in r²SCAN+rVV10 in VASP. The learned potential PET-MAD ranked its faces and endings, and with D3 chose the arrangement, and but for magnetic metals and some other magnets set the film's thinning and inner displacements and each slab's far face, which DFT holds as they are. r²SCAN+rVV10 in our DFT code (PAW, 480 eV, dipole correction) relaxed up to 6 Å on each side of the interface, and the same atoms of each slab alone, for up to three pairs of endings. The values are those of the pair with the highest work of separation less the cost of its two cuts, which is the potential's less what the bare slabs gain in DFT. Band edges are those of the unstrained bulk crystals in HSE06, plus any spin–orbit shift from r²SCAN in VASP, lined up by the atoms' potentials in each slab's middle, and followed to the interface along any field there.", "check_against_measurements": {"summary": "The barriers were compared with published measurements on 249 pairs, whatever face was measured and with a pair's two barriers related by its measured gap, and were 0.45 eV off for electrons and 0.53 for holes (root mean square), with the largest misses on wide gaps. Their differences between two substrates under one metal beat predicting none, though for electrons only narrowly without the gaps of over 5 eV, but those between two metals on one substrate didn't: they were 0.44 eV off against 0.38, though 70% of those measured at 0.2 eV or more had the right sign. The works were compared with those of 62 pairs, mostly from liquid drops on ceramics or glass and then raised by 28% (the median by which the solid metals' calculated surface energies exceed their liquids' measured surface tensions), and were 0.76 J/m² too high on average, most of all on nitrides, SiC and diamond, and their differences were worse than predicting none (1.04 against 0.54 J/m²). The dipole is unchecked. Where two metals' barriers were calculated to differ by 0.65 eV or more, the measured difference was typically a third of that, so a ranking of metals is the calculation's, and may not hold in real contacts. The 25 electron barriers that were calculated at 0.6 eV or less, with 1.5 eV or more for holes, were 0.5 eV too low on average. About a fifth of the library was added after this comparison: most of its magnets, ordered alloys and semimetals, every crystal of over 24 atoms, and those with Pr, Nd or a noble gas. Eleven electron barriers with those metals, seven of them Cr's, were then 0.77 eV off, or 0.43 without Cr on BN, which was 2.2 eV too low. Three more were stopped unfinished.", "properties": {"electron barrier": {"bar": "missed, with an error in a change of substrate of 0.63 eV, against a bar of 0.40 and 1.31 for predicting no change", "least_change_taken_as_resolved": "0.65 eV"}, "hole barrier": {"bar": "missed, with an error in a change of substrate of 0.80 eV, against a bar of 0.40 and 1.71 for predicting no change", "least_change_taken_as_resolved": "0.8 eV"}}, "failed": {"a barrier's change between two metals on one substrate": "an error of 0.44 eV, against a bar of 0.40 and 0.38 for predicting no change", "work of separation": "an error in a change of 1.04 J/m², against a bar of 0.45 and 0.54 for predicting no change"}}, "known_limit": "Against measurements of liquid metals on crystals with a gap, this method's works of separation did worse than predicting no change. They are those of ideal, clean faces, and can be many times the measured ones, above all on diamond, SiC and nitrides.", "warnings": ["The 4f electrons of Pr are held in the core, as for a trivalent atom, by pslibrary's PAW files with an added f projector that was set by agreement with VASP.", "In real RbPrSe₂, 4f levels can lie inside this gap, which may then be narrower, and neither code has them.", "Nothing tests how far the two crystals would react in time, or whether this interface could be grown. Other faces, endings or oxygen contents can give very different values."], "substrate": {"formula": "RbPrSe2", "space_group": "R-3m", "lattice_lengths_A": [4.378, 4.378, 23.768], "face": "(10-14)", "cells_in_the_ending": 1, "outer_planes_before_relaxing": "RbPrSe, Se at 0.4 Å", "on_the_relaxed_bare_face": "each element's outermost atom lies at a depth of 0.0 Å for Rb, 0.0 Å for Se and 0.4 Å for Pr", "hse06_gap_eV": 2.51, "r2scan_rvv10_gap_without_spin_orbit_coupling_eV": 2.19, "spin_orbit_coupling_included": true, "bare_ionisation_energy_eV": 4.96, "bare_electron_affinity_eV": 2.44}, "film": {"formula": "MoP", "space_group": "P-6m2", "lattice_lengths_A": [3.229, 3.229, 3.18], "face": "(10-11)", "cells_in_the_ending": 1, "outer_planes_before_relaxing": "Mo, P at 0.4 Å, Mo at 2.1 Å, P at 2.5 Å", "on_the_relaxed_bare_face": "each element's outermost atom lies at a depth of 0.0 Å for P and 0.1 Å for Mo", "note": "The lattice lengths are the unstrained crystal's, and the bare levels the strained film's.", "bare_work_function_eV": 4.62}, "fit": "6 cells of MoP(10-11) on 2 of RbPrSe₂(10-14), with [10-1-2] along [1-210], in 82.3 Å² and 120 atoms; the film is strained by +3.4% and −3.0% in the plane and +0.1% along its normal", "values": {"electron_barrier_eV": 0.68, "hole_barrier_eV": 1.84, "work_of_separation_J_per_m2": 1.43, "shortest_distance_across_A": 2.66, "interface_dipole_eV": 1.5}, "standard_errors": {}, "definitions": {"electron_barrier_eV": "The substrate's conduction edge less the Fermi level.", "hole_barrier_eV": "The Fermi level less the substrate's valence edge.", "work_of_separation_J_per_m2": "The energy to part the interface into two relaxed slabs, with the film still strained.", "shortest_distance_across_A": "The shortest distance between an atom of the substrate and one of the film.", "interface_dipole_eV": "How far joining raises the film's levels against the substrate's, from where a common vacuum level puts them."}, "search": ["the learned potential PET-MAD, with D3's dispersion, relaxed 32 placings, and has a work of separation of 1.50 J/m² for this one", "RbPrSe₂ ends, before relaxing and in one cell of its face, in RbPrSe, Se at 0.4 Å", "MoP ends, before relaxing and in one cell of its face, in Mo, P at 0.4 Å, Mo at 2.1 Å, P at 2.5 Å", "the potential has no spin, and was given La in place of Pr"], "other_endings": [], "bonding": "shortest distance across 2.66 Å (Mo–Se, the film's atom first); contacts within 1.17 times their covalent radii and 0.7 Å of both atoms' shortest: Mo–Se 7.3 per nm² at 2.66–2.99 Å, P–Pr 4.9 per nm² at 2.86–3.41 Å, P–Rb 4.9 per nm² at 3.13–3.79 Å", "structure": {"cell_A": [[8.756, 0.0, 0.0], [0.0, 9.398, 0.0], [0.0, 0.0, 43.2]], "symbols": "Se Rb Pr Se Se Rb Pr Se Se Rb Pr Se Se Rb Pr Se Se Rb Pr Se Se Rb Pr Se Se Rb Pr Se Se Rb Pr Se Se Rb Pr Se Se Rb Pr Se Se Rb Pr Se Se Rb Pr Se P Mo P Mo P Mo P Mo P Mo P Mo P Mo P Mo P Mo P Mo P Mo P Mo P Mo P Mo P Mo P Mo P Mo P Mo P Mo P Mo P Mo P Mo P Mo P Mo P Mo P Mo P Mo P Mo P Mo P Mo P Mo P Mo P Mo P Mo P Mo P Mo", "substrate_atoms": 48, "positions_from_the_learned_potential_A": [[0.0, 1.78, 6.78], [2.19, 8.48, 6.84], [2.19, 3.69, 7.16], [0.0, 5.78, 7.17], [2.19, 3.83, 10.07], [0.0, 1.17, 10.17], [8.75, 5.93, 10.17], [2.18, 7.96, 10.36], [0.0, 5.93, 13.22], [2.19, 3.28, 13.41], [2.19, 7.98, 13.41], [0.0, 0.63, 13.6], [2.19, 7.97, 16.42], [0.0, 5.32, 16.61], [0.0, 0.62, 16.61], [2.19, 2.67, 16.8], [0.02, 0.63, 19.6], [2.23, 7.35, 19.73], [2.18, 2.71, 19.79], [0.01, 4.75, 20.05], [2.02, 2.6, 23.35], [0.02, 9.29, 22.79], [4.39, 4.59, 23.16], [2.29, 6.85, 22.97], [4.38, 1.78, 6.78], [6.57, 8.48, 6.84], [6.57, 3.69, 7.16], [4.38, 5.78, 7.17], [6.57, 3.83, 10.07], [4.38, 1.17, 10.17], [4.38, 5.93, 10.17], [6.56, 7.96, 10.36], [4.38, 5.93, 13.22], [6.57, 3.28, 13.41], [6.57, 7.98, 13.41], [4.38, 0.63, 13.6], [6.57, 7.97, 16.42], [4.38, 5.32, 16.61], [4.38, 0.62, 16.61], [6.57, 2.67, 16.8], [4.36, 0.66, 19.6], [6.53, 7.37, 19.86], [6.59, 2.69, 19.87], [4.37, 4.7, 20.06], [6.66, 2.63, 22.86], [4.37, 0.13, 22.81], [0.04, 4.94, 23.17], [6.38, 6.9, 23.49], [3.52, 0.8, 36.42], [6.06, 0.8, 35.92], [5.39, 8.63, 34.28], [3.48, 0.79, 33.94], [2.87, 8.63, 32.19], [5.37, 8.63, 31.85], [4.76, 0.79, 30.08], [2.88, 8.63, 29.77], [6.63, 8.61, 28.01], [4.78, 0.79, 27.65], [4.05, 8.65, 25.8], [2.19, 7.02, 25.64], [7.9, 2.36, 36.42], [1.68, 2.36, 35.92], [1.01, 0.8, 34.28], [7.86, 2.36, 33.94], [7.25, 0.8, 32.19], [0.99, 0.79, 31.85], [0.37, 2.36, 30.09], [7.26, 0.79, 29.76], [2.26, 0.81, 28.0], [0.35, 2.35, 27.67], [8.43, 0.78, 25.78], [6.54, 8.56, 25.71], [3.52, 3.93, 36.42], [6.06, 3.93, 35.92], [5.39, 2.36, 34.28], [3.48, 3.93, 33.94], [2.87, 2.36, 32.19], [5.37, 2.36, 31.85], [4.75, 3.93, 30.09], [2.88, 2.36, 29.77], [6.64, 2.36, 27.99], [4.78, 3.93, 27.68], [4.14, 2.36, 25.78], [2.16, 0.88, 25.71], [7.9, 5.5, 36.42], [1.68, 5.49, 35.92], [1.01, 3.93, 34.28], [7.86, 5.49, 33.94], [7.25, 3.93, 32.19], [0.99, 3.93, 31.85], [0.37, 5.49, 30.09], [7.26, 3.92, 29.78], [2.25, 3.91, 28.04], [0.4, 5.49, 27.68], [8.44, 3.95, 25.85], [6.57, 2.4, 25.63], [3.52, 7.06, 36.42], [6.06, 7.06, 35.92], [5.39, 5.49, 34.28], [3.48, 7.06, 33.94], [2.87, 5.49, 32.19], [5.37, 5.49, 31.85], [4.75, 7.06, 30.09], [2.88, 5.49, 29.78], [6.63, 5.51, 28.05], [4.72, 7.07, 27.67], [4.05, 5.47, 25.87], [2.18, 3.87, 25.73], [7.9, 8.63, 36.42], [1.68, 8.63, 35.92], [1.01, 7.06, 34.28], [7.86, 8.63, 33.94], [7.25, 7.06, 32.19], [0.99, 7.06, 31.85], [0.38, 8.63, 30.08], [7.25, 7.07, 29.78], [2.25, 7.06, 28.02], [0.4, 8.63, 27.65], [8.52, 7.06, 25.8], [6.56, 5.53, 25.74]], "relaxed_positions_A": [[0.0, 1.78, 6.78], [2.19, 8.48, 6.84], [2.19, 3.69, 7.16], [0.0, 5.78, 7.17], [2.19, 3.83, 10.07], [0.0, 1.17, 10.17], [8.75, 5.93, 10.17], [2.18, 7.96, 10.36], [0.0, 5.93, 13.22], [2.19, 3.28, 13.41], [2.19, 7.98, 13.41], [0.0, 0.63, 13.6], [2.19, 7.97, 16.42], [0.0, 5.32, 16.61], [0.0, 0.62, 16.61], [2.19, 2.67, 16.8], [0.04, 0.64, 19.57], [2.24, 7.34, 19.71], [2.19, 2.71, 19.77], [0.05, 4.74, 20.06], [2.07, 2.59, 23.27], [0.08, 9.27, 22.73], [4.46, 4.54, 23.16], [2.38, 6.8, 22.92], [4.38, 1.78, 6.78], [6.57, 8.48, 6.84], [6.57, 3.69, 7.16], [4.38, 5.78, 7.17], [6.57, 3.83, 10.07], [4.38, 1.17, 10.17], [4.38, 5.93, 10.17], [6.56, 7.96, 10.36], [4.38, 5.93, 13.22], [6.57, 3.28, 13.41], [6.57, 7.98, 13.41], [4.38, 0.63, 13.6], [6.57, 7.97, 16.42], [4.38, 5.32, 16.61], [4.38, 0.62, 16.61], [6.57, 2.67, 16.8], [4.38, 0.67, 19.57], [6.55, 7.36, 19.88], [6.61, 2.71, 19.85], [4.4, 4.68, 20.07], [6.74, 2.62, 22.81], [4.44, 0.13, 22.76], [0.11, 4.95, 23.17], [6.43, 6.86, 23.45], [3.42, 0.77, 36.42], [5.96, 0.77, 35.92], [5.29, 8.61, 34.28], [3.38, 0.77, 33.94], [2.77, 8.6, 32.19], [5.27, 8.6, 31.85], [4.69, 0.77, 30.06], [2.8, 8.61, 29.77], [6.62, 8.59, 28.0], [4.75, 0.76, 27.62], [4.07, 8.63, 25.74], [2.19, 7.01, 25.58], [7.8, 2.34, 36.42], [1.59, 2.34, 35.92], [0.91, 0.77, 34.28], [7.76, 2.34, 33.94], [7.15, 0.77, 32.19], [0.89, 0.77, 31.85], [0.3, 2.34, 30.07], [7.18, 0.77, 29.76], [2.24, 0.78, 28.0], [0.32, 2.32, 27.64], [8.44, 0.75, 25.72], [6.56, 8.53, 25.69], [3.42, 3.91, 36.42], [5.96, 3.91, 35.92], [5.29, 2.34, 34.28], [3.38, 3.9, 33.94], [2.77, 2.34, 32.19], [5.27, 2.34, 31.85], [4.68, 3.9, 30.07], [2.8, 2.33, 29.77], [6.62, 2.33, 27.98], [4.73, 3.9, 27.65], [4.15, 2.34, 25.75], [2.18, 0.85, 25.7], [7.8, 5.47, 36.42], [1.59, 5.47, 35.92], [0.91, 3.91, 34.28], [7.76, 5.47, 33.94], [7.15, 3.91, 32.19], [0.89, 3.9, 31.85], [0.3, 5.47, 30.08], [7.18, 3.9, 29.77], [2.22, 3.88, 28.03], [0.36, 5.47, 27.66], [8.45, 3.92, 25.82], [6.57, 2.36, 25.58], [3.42, 7.04, 36.42], [5.96, 7.04, 35.92], [5.29, 5.47, 34.28], [3.38, 7.04, 33.94], [2.77, 5.47, 32.19], [5.27, 5.47, 31.85], [4.67, 7.04, 30.07], [2.8, 5.47, 29.77], [6.6, 5.49, 28.04], [4.7, 7.06, 27.64], [4.07, 5.44, 25.84], [2.18, 3.86, 25.7], [7.8, 8.61, 36.42], [1.59, 8.6, 35.92], [0.91, 7.04, 34.28], [7.76, 8.6, 33.94], [7.15, 7.04, 32.19], [0.89, 7.04, 31.85], [0.31, 8.61, 30.06], [7.17, 7.04, 29.77], [2.24, 7.04, 27.99], [0.37, 8.61, 27.63], [8.53, 7.03, 25.77], [6.56, 5.48, 25.72]], "largest_force_eV_per_A": 0.024}, "run_times": ["structure search with the learned potential PET-MAD and D3 (120 atoms): 166 s on 16 vCPUs (Intel Xeon).", "r²SCAN+rVV10 potentials and edges of a bulk crystal in our DFT code (4 atoms): 6 s on 16 vCPUs (AMD EPYC).", "HSE06 band edges of a bulk crystal in our DFT code (4 atoms): 21 s on 16 vCPUs (AMD EPYC).", "r²SCAN+rVV10 relaxation of a slab in our DFT code, 3 runs (48 to 120 atoms): 50 to 213 s each on 16 vCPUs (AMD EPYC).", "r²SCAN+rVV10 single point of a slab in our DFT code, 3 runs (48 to 120 atoms): 49 to 303 s each on 16 vCPUs (AMD EPYC, Intel Xeon)."]}